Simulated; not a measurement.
{"material": "P-4m2 AlGaAs₂(100) [zincblende (110)] on F-43m TiPtGe(100)", "family": "junctions of semiconductors and insulators", "design": {"substrate": "TiPtGe", "film": "AlGaAs2", "fit": 1}, "method": "One abrupt interface between two stoichiometric slabs in vacuum, at 0 K, with the film strained to the substrate. Indices are on the axes of each space group's standard setting. Each crystal was relaxed beforehand in r²SCAN+rVV10 in VASP. The learned potential PET-MAD ranked its faces and endings, and with D3 chose the arrangement, and but for magnetic metals and some other magnets set the film's thinning and inner displacements and each slab's far face, which DFT holds as they are. r²SCAN+rVV10 in our DFT code (PAW, 480 eV, dipole correction) relaxed up to 6 Å on each side of the interface, and the same atoms of each slab alone, for up to three pairs of endings. The values are those of the pair with the highest work of separation less the cost of its two cuts, which is the potential's less what the bare slabs gain in DFT. Band edges are those of the unstrained bulk crystals in HSE06, plus any spin–orbit shift from r²SCAN in VASP, lined up by the atoms' potentials in each slab's middle, and followed to the interface along any field there.", "check_against_measurements": {"summary": "The valence offsets were compared with published measurements on 103 pairs, whatever face was measured, and the conduction offsets on 40, many of them derived from measured gaps. They were 0.91 and 0.93 eV off (root mean square). Half of the valence offsets were within 0.38 eV, but 19 missed by over 1 eV, and the worst by 3.9 eV. Sorted afterwards, those with a face that is said to be made neutral by a partly filled plane, or with a warning of a field, did no better than predicting no change, and those with a gap of over 6 eV were about 1.2 eV off. The work and the dipole are unchecked. About a fifth of the library was added after this comparison: most of its magnets, ordered alloys and semimetals, every crystal of over 24 atoms, and those with Pr, Nd or a noble gas.", "properties": {"valence offset": {"bar": "missed, with a mean error in a change of 0.92 eV, against a bar of 0.35 and 1.76 for predicting no change", "least_change_taken_as_resolved": "0.95 eV"}, "conduction offset": {"bar": "missed, with a mean error in a change of 0.70 eV, against a bar of 0.35 and 1.42 for predicting no change", "least_change_taken_as_resolved": "0.95 eV"}}}, "known_limit": "Our DFT code often warns that a k-mesh, which is shifted off Γ, lacks the crystal's symmetry. For 107 bulk crystals with that warning, the HSE06 gaps were within 0.1 eV of VASP's. Its effect on the slabs is untested.", "warnings": ["Under this face, AlGaAs₂'s ordered cell has planes with unlike shares of Ga and Al, where a random alloy's are alike. So its bare levels and the values belong to this ordering and ending, and needn't be the alloy's.", "AlGaAs₂ is a small ordered cell, which stands for a crystal whose mixed atoms are usually disordered. Its gap and band edges may differ from a random one's by a few tenths of an eV.", "Nothing tests how far the two crystals would react in time, or whether this interface could be grown. Other faces, endings or oxygen contents can give very different values."], "caution": "Some of these results are doubtful; see the notes after them.", "substrate": {"formula": "TiPtGe", "space_group": "F-43m", "lattice_lengths_A": [5.937, 5.937, 5.937], "face": "(100)", "cells_in_the_ending": 2, "outer_planes_before_relaxing": "Pt, Ti₂Ge₂ at 1.5 Å, Pt₂ at 3.0 Å", "on_the_relaxed_bare_face": "each element's outermost atom lies at a depth of 0.0 Å for Pt, 1.0 Å for Ge and 1.1 Å for Ti", "hse06_gap_eV": 1.5, "r2scan_rvv10_gap_without_spin_orbit_coupling_eV": 1.1, "spin_orbit_coupling_included": true, "bare_ionisation_energy_eV": 4.89, "bare_electron_affinity_eV": 3.38}, "film": {"formula": "AlGaAs2", "space_group": "P-4m2", "lattice_lengths_A": [3.996, 3.996, 5.672], "face": "(100)", "cells_in_the_ending": 1, "outer_planes_before_relaxing": "AlAs, GaAs at 2.0 Å", "on_the_relaxed_bare_face": "each element's outermost atom lies at a depth of 0.0 Å for As, 0.7 Å for Al and 2.1 Å for Ga", "note": "The lattice lengths are the unstrained crystal's, and the bare levels the strained film's.", "hse06_gap_eV": 1.75, "r2scan_rvv10_gap_without_spin_orbit_coupling_eV": 1.46, "spin_orbit_coupling_included": true, "bare_ionisation_energy_eV": 5.5, "bare_electron_affinity_eV": 3.75}, "fit": "3 cells of AlGaAs₂(100) on 4 of TiPtGe(100), with [001] along [001], in 70.5 Å² and 168 atoms; the film is strained by +4.7% and −0.9% in the plane and −1.4% along its normal", "values": {"valence_offset_eV": -0.3, "conduction_offset_eV": -0.05, "work_of_separation_J_per_m2": 1.69, "shortest_distance_across_A": 2.51, "interface_dipole_eV": 0.31, "alignment": "between types I and II, as the two conduction edges are nearly level"}, "standard_errors": {}, "definitions": {"valence_offset_eV": "The film's valence edge less the substrate's.", "conduction_offset_eV": "The film's conduction edge less the substrate's.", "work_of_separation_J_per_m2": "The energy to part the interface into two relaxed slabs, with the film still strained.", "shortest_distance_across_A": "The shortest distance between an atom of the substrate and one of the film.", "interface_dipole_eV": "How far joining raises the film's levels against the substrate's, from where a common vacuum level puts them."}, "search": ["the learned potential PET-MAD, with D3's dispersion, relaxed 32 placings of 2 pairs of endings, and has a work of separation of 1.77 J/m² for this one", "TiPtGe(100) is made neutral by a partly filled outer plane, and ends, before relaxing and in 2 cells of its face, in Pt, Ti₂Ge₂ at 1.5 Å, Pt₂ at 3.0 Å", "AlGaAs₂ ends, before relaxing and in one cell of its face, in AlAs, GaAs at 2.0 Å", "AlGaAs₂'s indices are on its ordered cell's axes, and its (100) is the (110) face of its parent zincblende"], "other_endings": ["in the same DFT with AlGaAs₂ ending in GaAs, AlAs at 2.0 Å, which ranks 0.08 J/m² behind: valence offset −0.29 eV, conduction offset −0.05 eV, dipole +0.40 eV and work of separation 1.61 J/m², with a bare ionisation energy of 5.58 eV for AlGaAs₂ and Ga–Pt nearest across (its joined cell's furthest atom, of Ga, moved 0.42 Å; less sure, for next to no gap in the joined cell and states deep in a bare slab's gap)"], "bonding": "shortest distance across 2.51 Å (Al–Pt, the film's atom first); contacts within 1.17 times their covalent radii and 0.7 Å of both atoms' shortest: Al–Pt 2.8 per nm² at 2.51–2.69 Å, Al–Ge 1.4 per nm² at 2.56 Å, As–Pt 2.8 per nm² at 2.57–2.88 Å, As–Ge 1.4 per nm² at 2.58 Å, As–Ti 5.7 per nm² at 2.58–3.03 Å, Al–Ti 4.3 per nm² at 2.71–3.17 Å", "structure": {"cell_A": [[4.198, 4.198, 0.0], [-8.396, 8.396, 0.0], [0.0, 0.0, 60.48]], "symbols": "Pt Ti Ge Ti Ge Pt Pt Ti Ge Ti Ge Pt Pt Ti Ge Ti Ge Pt Pt Ti Ge Ti Ge Pt Pt Ti Ge Ti Ge Pt Pt Ti Ge Ti Ge Pt Pt Ti Ge Ti Ge Pt Pt Ti Ge Ti Ge Pt Pt Ti Ge Ti Ge Pt Pt Ti Ge Ti Ge Pt Pt Ti Ge Ti Ge Pt Pt Ti Ge Ti Ge Pt Pt Ti Ge Ti Ge Pt Pt Ti Ge Ti Ge Pt Pt Ti Ge Ti Ge Pt Pt Ti Ge Ti Ge Pt Ga As Al As Ga As Al As Ga As Al As Ga As Al As Ga As Al As Ga As Al As Ga As Al As Ga As Al As Ga As Al As Ga As Al As Ga As Al As Ga As Al As Ga As Al As Ga As Al As Ga As Al As Ga As Al As Ga As Al As Ga As Al As", "substrate_atoms": 96, "positions_from_the_learned_potential_A": [[-0.01, 6.29, 7.19], [-2.3, 6.3, 8.28], [-0.0, 4.06, 8.19], [-1.91, 2.1, 8.28], [-4.2, 4.32, 8.19], [-2.1, 4.2, 9.75], [2.1, 4.19, 9.75], [-0.0, 0.01, 11.2], [2.1, 6.29, 11.22], [0.0, 4.19, 11.2], [-2.1, 6.29, 11.22], [0.0, 6.3, 12.69], [0.0, 2.1, 12.69], [-2.1, 6.3, 14.17], [0.0, 4.2, 14.17], [-2.1, 2.1, 14.17], [0.0, 0.0, 14.17], [-2.1, 4.2, 15.65], [2.1, 4.2, 15.65], [-8.4, 8.4, 17.14], [-2.1, 2.1, 17.14], [0.0, 4.2, 17.14], [-2.1, 6.3, 17.14], [-0.0, 6.3, 18.62], [-0.0, 2.1, 18.62], [-6.3, 10.5, 20.11], [0.0, 4.2, 20.11], [-2.1, 2.1, 20.11], [0.0, 0.0, 20.11], [-2.1, 4.2, 21.59], [2.1, 4.2, 21.59], [-8.4, 8.4, 23.08], [-2.1, 2.1, 23.08], [0.0, 4.2, 23.08], [-2.1, 6.3, 23.08], [0.0, 6.3, 24.56], [0.0, 2.1, 24.56], [2.09, 2.09, 26.01], [-0.01, 4.2, 26.03], [-2.1, 2.12, 26.03], [4.17, 4.19, 25.99], [-2.06, 4.25, 27.55], [2.06, 4.18, 27.48], [-4.2, 12.54, 28.9], [-2.07, 2.1, 28.87], [0.04, 4.45, 29.14], [-6.16, 10.48, 28.92], [0.04, 2.12, 30.24], [-4.2, 10.48, 7.19], [1.9, 2.1, 8.28], [-4.2, 8.26, 8.19], [-6.11, 6.3, 8.28], [-0.0, 0.12, 8.19], [-6.3, 8.39, 9.75], [-2.1, 8.39, 9.75], [-4.2, 4.2, 11.2], [-2.1, 10.49, 11.22], [-4.2, 8.39, 11.2], [-6.3, 10.49, 11.22], [-4.2, 10.5, 12.69], [-4.2, 6.3, 12.69], [-6.3, 10.5, 14.17], [-4.2, 8.4, 14.17], [-6.3, 6.3, 14.17], [-4.2, 4.2, 14.17], [-6.3, 8.4, 15.65], [-2.1, 8.4, 15.65], [-4.2, 4.2, 17.14], [-6.3, 6.3, 17.14], [-4.2, 8.4, 17.14], [-6.3, 10.5, 17.14], [-4.2, 10.5, 18.62], [-4.2, 6.3, 18.62], [-2.1, 6.3, 20.11], [-4.2, 8.4, 20.11], [-2.1, 10.5, 20.11], [-4.2, 4.2, 20.11], [-6.3, 8.4, 21.59], [-2.1, 8.4, 21.59], [-4.2, 4.2, 23.08], [-6.3, 6.3, 23.08], [-4.2, 8.4, 23.08], [-6.3, 10.5, 23.08], [-4.2, 10.5, 24.56], [-4.2, 6.3, 24.56], [-2.08, 6.32, 26.05], [-4.18, 8.39, 26.03], [-2.1, 10.47, 26.04], [-4.17, 4.21, 26.05], [-6.31, 8.38, 27.44], [-2.09, 8.39, 27.57], [0.01, 8.18, 29.05], [-2.26, 10.58, 29.06], [-4.25, 8.56, 29.02], [-2.22, 6.28, 29.03], [-4.35, 6.21, 30.27], [0.47, 1.89, 52.61], [-1.78, 2.44, 53.29], [1.47, 5.69, 51.22], [1.83, 3.25, 51.12], [0.76, 2.18, 49.14], [-1.7, 2.52, 49.18], [1.46, 5.69, 47.19], [1.82, 3.24, 47.19], [0.76, 2.2, 45.22], [-1.69, 2.55, 45.22], [1.46, 5.69, 43.25], [1.82, 3.24, 43.25], [0.76, 2.2, 41.28], [-1.69, 2.55, 41.28], [1.46, 5.69, 39.31], [1.82, 3.24, 39.31], [0.76, 2.2, 37.34], [-1.69, 2.55, 37.34], [1.46, 5.69, 35.38], [1.82, 3.24, 35.37], [0.73, 2.12, 33.43], [-1.68, 2.62, 33.44], [1.87, 5.77, 31.35], [1.85, 3.29, 31.55], [-2.33, 4.69, 52.61], [-4.58, 5.24, 53.29], [-1.32, 8.49, 51.22], [-0.97, 6.05, 51.12], [-2.04, 4.98, 49.14], [-4.5, 5.32, 49.18], [-1.34, 8.49, 47.19], [-0.98, 6.04, 47.19], [-2.04, 4.99, 45.22], [-4.49, 5.35, 45.22], [-1.34, 8.49, 43.25], [-0.98, 6.04, 43.25], [-2.04, 4.99, 41.28], [-4.49, 5.35, 41.28], [-1.34, 8.49, 39.31], [-0.98, 6.04, 39.31], [-2.04, 4.99, 37.34], [-4.49, 5.35, 37.34], [-1.35, 8.47, 35.41], [-0.97, 6.05, 35.34], [-1.98, 5.07, 33.31], [-4.42, 5.35, 33.5], [-1.36, 8.62, 31.54], [-0.76, 6.1, 31.22], [-5.13, 7.49, 52.61], [-7.38, 8.04, 53.29], [-4.12, 11.29, 51.22], [-3.77, 8.85, 51.12], [-4.84, 7.77, 49.14], [-7.3, 8.12, 49.18], [-4.13, 11.28, 47.19], [-3.78, 8.84, 47.19], [-4.84, 7.79, 45.22], [-7.29, 8.14, 45.22], [-4.13, 11.28, 43.25], [-3.78, 8.84, 43.25], [-4.84, 7.79, 41.28], [-7.29, 8.14, 41.28], [-4.13, 11.28, 39.31], [-3.78, 8.84, 39.31], [-4.84, 7.79, 37.34], [-7.29, 8.14, 37.34], [-4.14, 11.3, 35.36], [-3.78, 8.86, 35.4], [-4.94, 7.75, 33.54], [-7.34, 8.06, 33.31], [-4.09, 11.07, 31.23], [-3.82, 8.6, 31.56]], "relaxed_positions_A": [[-0.01, 6.29, 7.19], [-2.3, 6.3, 8.28], [-0.0, 4.06, 8.19], [-1.91, 2.1, 8.28], [-4.2, 4.32, 8.19], [-2.1, 4.2, 9.75], [2.1, 4.19, 9.75], [-0.0, 0.01, 11.2], [2.1, 6.29, 11.22], [0.0, 4.19, 11.2], [-2.1, 6.29, 11.22], [0.0, 6.3, 12.69], [0.0, 2.1, 12.69], [-2.1, 6.3, 14.17], [0.0, 4.2, 14.17], [-2.1, 2.1, 14.17], [0.0, 0.0, 14.17], [-2.1, 4.2, 15.65], [2.1, 4.2, 15.65], [-8.4, 8.4, 17.14], [-2.1, 2.1, 17.14], [0.0, 4.2, 17.14], [-2.1, 6.3, 17.14], [0.0, 6.3, 18.62], [0.0, 2.1, 18.62], [-6.3, 10.5, 20.11], [0.0, 4.2, 20.11], [-2.1, 2.1, 20.11], [0.0, 0.0, 20.11], [-2.1, 4.2, 21.59], [2.1, 4.2, 21.59], [-8.4, 8.4, 23.08], [-2.1, 2.1, 23.08], [0.0, 4.2, 23.08], [-2.1, 6.3, 23.08], [0.0, 6.3, 24.56], [0.0, 2.1, 24.56], [2.1, 2.08, 26.01], [-0.03, 4.2, 26.06], [-2.1, 2.11, 26.04], [4.19, 4.19, 26.0], [-2.07, 4.21, 27.6], [2.05, 4.18, 27.46], [-4.19, 12.39, 28.84], [-2.08, 2.05, 28.91], [0.07, 4.34, 29.23], [-6.22, 10.45, 28.93], [0.01, 1.94, 30.24], [-4.2, 10.48, 7.19], [1.9, 2.1, 8.28], [-4.2, 8.26, 8.19], [-6.11, 6.3, 8.28], [-0.0, 0.12, 8.19], [-6.3, 8.39, 9.75], [-2.1, 8.39, 9.75], [-4.2, 4.2, 11.2], [-2.1, 10.49, 11.22], [-4.2, 8.39, 11.2], [-6.3, 10.49, 11.22], [-4.2, 10.5, 12.69], [-4.2, 6.3, 12.69], [-6.3, 10.5, 14.17], [-4.2, 8.4, 14.17], [-6.3, 6.3, 14.17], [-4.2, 4.2, 14.17], [-6.3, 8.4, 15.65], [-2.1, 8.4, 15.65], [-4.2, 4.2, 17.14], [-6.3, 6.3, 17.14], [-4.2, 8.4, 17.14], [-6.3, 10.5, 17.14], [-4.2, 10.5, 18.62], [-4.2, 6.3, 18.62], [-2.1, 6.3, 20.11], [-4.2, 8.4, 20.11], [-2.1, 10.5, 20.11], [-4.2, 4.2, 20.11], [-6.3, 8.4, 21.59], [-2.1, 8.4, 21.59], [-4.2, 4.2, 23.08], [-6.3, 6.3, 23.08], [-4.2, 8.4, 23.08], [-6.3, 10.5, 23.08], [-4.2, 10.5, 24.56], [-4.2, 6.3, 24.56], [-2.07, 6.29, 26.06], [-4.15, 8.39, 26.04], [-2.09, 10.45, 26.04], [-4.16, 4.19, 26.07], [-6.26, 8.36, 27.43], [-2.04, 8.37, 27.57], [0.0, 8.24, 29.12], [-2.22, 10.54, 29.02], [-4.23, 8.7, 29.03], [-2.21, 6.28, 29.06], [-4.35, 6.28, 30.32], [0.38, 2.0, 52.72], [-1.87, 2.55, 53.41], [1.38, 5.79, 51.33], [1.74, 3.35, 51.23], [0.67, 2.28, 49.25], [-1.79, 2.62, 49.29], [1.37, 5.79, 47.3], [1.73, 3.34, 47.3], [0.67, 2.3, 45.33], [-1.78, 2.65, 45.33], [1.37, 5.79, 43.36], [1.73, 3.34, 43.36], [0.67, 2.3, 41.39], [-1.78, 2.65, 41.39], [1.37, 5.79, 39.42], [1.73, 3.34, 39.42], [0.67, 2.3, 37.45], [-1.78, 2.65, 37.45], [1.35, 5.81, 35.48], [1.72, 3.35, 35.51], [0.59, 2.27, 33.6], [-1.82, 2.74, 33.53], [1.81, 5.83, 31.42], [1.58, 3.39, 31.68], [-2.42, 4.79, 52.72], [-4.67, 5.34, 53.41], [-1.41, 8.59, 51.33], [-1.06, 6.15, 51.23], [-2.13, 5.08, 49.25], [-4.59, 5.42, 49.29], [-1.43, 8.59, 47.3], [-1.07, 6.14, 47.3], [-2.13, 5.1, 45.33], [-4.58, 5.45, 45.33], [-1.43, 8.59, 43.36], [-1.07, 6.14, 43.36], [-2.13, 5.1, 41.39], [-4.58, 5.45, 41.39], [-1.43, 8.59, 39.42], [-1.07, 6.14, 39.42], [-2.13, 5.1, 37.45], [-4.58, 5.45, 37.45], [-1.43, 8.58, 35.49], [-1.08, 6.15, 35.45], [-2.08, 5.2, 33.4], [-4.52, 5.47, 33.55], [-1.52, 8.8, 31.59], [-0.85, 6.27, 31.25], [-5.22, 7.59, 52.72], [-7.47, 8.14, 53.41], [-4.21, 11.39, 51.33], [-3.86, 8.95, 51.23], [-4.93, 7.88, 49.25], [-7.39, 8.22, 49.29], [-4.22, 11.39, 47.3], [-3.87, 8.94, 47.3], [-4.93, 7.9, 45.33], [-7.38, 8.25, 45.33], [-4.22, 11.39, 43.36], [-3.87, 8.94, 43.36], [-4.93, 7.9, 41.39], [-7.38, 8.25, 41.39], [-4.22, 11.39, 39.42], [-3.87, 8.94, 39.42], [-4.93, 7.9, 37.45], [-7.38, 8.25, 37.45], [-4.23, 11.38, 35.48], [-3.88, 8.94, 35.48], [-5.03, 7.88, 33.57], [-7.46, 8.21, 33.47], [-4.33, 11.44, 31.37], [-3.98, 8.84, 31.59]], "largest_force_eV_per_A": 0.038}, "notes_on_the_results": {"warnings": ["Alone, the slab of TiPtGe has states deep in its gap, as a face that isn't fully reconstructed does. Its bare levels, the dipole and the work may therefore be far from a real surface's, and so may the line-up where the crystals hardly bond.", "The joined cell has next to no gap in r²SCAN, so the offsets depend on how the states there are filled."]}, "run_times": ["structure search with the learned potential PET-MAD and D3 (168 atoms): 378 s on 16 vCPUs (AMD EPYC).", "r²SCAN+rVV10 potentials and edges of a bulk crystal in our DFT code, 2 runs (3 to 4 atoms): 5 to 7 s each on 16 vCPUs (AMD EPYC, Intel Xeon).", "HSE06 band edges of a bulk crystal in our DFT code, 2 runs (3 to 4 atoms): 8 to 9 s each on 16 vCPUs (AMD EPYC).", "r²SCAN+rVV10 relaxation of a slab in our DFT code, 5 runs (72 to 168 atoms): 58 to 1,111 s each on 16 vCPUs (AMD EPYC).", "r²SCAN+rVV10 single point of a slab in our DFT code, 5 runs (72 to 168 atoms): 44 to 294 s each on 16 vCPUs (AMD EPYC)."]}